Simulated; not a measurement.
{"formula": "FrCdP", "space_group": "P4/nmm", "property": "relaxed structure and formation energy", "method": {"name": "r²SCAN+rVV10", "program": "dft", "known_error": "On layered crystals in our tests, it missed measured formation enthalpies by 0.08 eV per atom and volumes by 1.9% on average."}, "notes": ["A learned potential took the relaxation's first steps, and DFT finished it. No distortion of lower symmetry was looked for, except any that an order of spins or orbitals brings, so the crystal may be unstable against one.", "The values with spin–orbit coupling rest on a further run, with no atom moved. All the others leave it out.", "The hull is built from a list of measured and predicted phases of these elements, in the same method. Most of those were relaxed by a learned potential and then loosely by DFT, which in a few left the potential's cell as it was.", "Our list of phases has no other structure of this formula, so none was compared.", "Nearly all the compounds of Fr from which the hull is built are copies of like elements' compounds, so a missing competing phase is likelier than usual.", "Francium has no stable isotope, so this crystal is radioactive."], "caution": "Some of these results are doubtful; see the notes after them.", "values": {"formation_energy_eV_per_atom": -0.445, "energy_above_hull_meV_per_atom": 0, "band_gap_eV": 0.74, "gap_is_direct": false, "least_direct_gap_eV": 0.77, "density_g_per_cm3": 6.66, "volume_Å3_per_atom": 30.44, "magnetic_order": "none", "formation_energy_with_spin_orbit_eV_per_atom": -0.45, "band_gap_with_spin_orbit_eV": 0.7, "least_direct_gap_with_spin_orbit_eV": 0.72, "dimensions_of_bonding": 2, "is_polar": false, "nearest_neighbours_Å": {"Cd–P": 2.72, "Fr–P": 3.58}, "neighbours": {"Fr": "5 P (4 at 3.58 and 1 at 4.26 Å), 4 Cd at 3.86 Å and 4 Fr at 4.16 Å [1 more P at 4.64 Å]", "Cd": "4 P at 2.72 Å and 4 Cd at 3.20 Å [CdP₄ tetrahedron]", "P": "4 Cd at 2.72 Å and 5 Fr (4 at 3.58 and 1 at 4.26 Å)"}, "lowest_mixture_of_other_formulas": [{"formula": "Fr2P3", "space_group": "Fmmm", "share_of_atoms": 0.446, "formation_energy_eV_per_atom": -0.564, "structure_is_by_analogy": true}, {"formula": "FrCd13", "space_group": "Fm-3c", "share_of_atoms": 0.323, "formation_energy_eV_per_atom": -0.072, "structure_is_by_analogy": true}, {"formula": "Fr4CdP2", "space_group": "R-3m", "share_of_atoms": 0.231, "formation_energy_eV_per_atom": -0.408, "structure_is_by_analogy": true}], "energy_above_that_mixture_meV_per_atom": -76}, "structure": {"origin_choice": 2, "cell": {"a": 4.531, "c": 8.896}, "sites": [["Fr", "2c", 0.25, 0.25, 0.3511], ["Cd", "2a", 0.75, 0.25, 0], ["P", "2c", 0.25, 0.25, 0.8298]], "relaxed_in": "r²SCAN+rVV10", "before_relaxation": {"source": "a guess, made by putting other elements into another crystal's structure, with its cell estimated from like compounds, by learned potentials and a fit to DFT's volumes", "space_group": "P4/nmm", "origin_choice": 2, "cell": {"a": 4.602, "c": 8.811}, "sites": [["Fr", "2c", 0.25, 0.25, 0.3501], ["Cd", "2a", 0.75, 0.25, 0], ["P", "2c", 0.25, 0.25, 0.8268]]}}, "notes_on_the_results": {"notes": ["Through its 4 P, Cd shares edges with 4 Cd, and corners with 4 Cd (Cd–P–Cd 112°). That count leaves out Fr.", "The strongest bonds, judged by their lengths, form layers, and the shortest contact between those is Fr–Fr at 4.16 Å.", "The formation energy is relative to bcc Fr (a calculated form, as the solid has never been made), hcp Cd and black P (measured enthalpies usually start from red P or else from white P, which lies higher).", "The relaxed crystal is itself among the listed phases, one built by analogy with a form of CsCdP.", "No moments survive from a start with parallel spins.", "The band gap is indirect, from Z to Γ. The least direct gap lies at Γ.", "At its size, the gap in r²SCAN+rVV10 is typically 20 to 40% too narrow, by our tests, and can be under half the real one."]}, "run_times": {"relaxation_and_ground_state": ["The learned potential PET-MAD, first guess at the structure, which DFT may not use (6 atoms): 12 s on 4 vCPUs (AMD EPYC).", "r²SCAN+rVV10 single point, 4 runs (6 atoms): from 10 s (192 k-points) to 38 s (75 k-points, spin-polarised) on 4 vCPUs, summing to 96 s.", "r²SCAN+rVV10 relaxation (6 atoms, 100 k-points, 6 steps): 81 s on 4 vCPUs (Intel Xeon).", "r²SCAN+rVV10 single point with band energies, 6 runs (6 atoms, 128 k-points): from 8 s (bands at 6 k-points) to 28 s (bands at 73 k-points) on 4 vCPUs, summing to 86 s.", "r²SCAN+rVV10+SOC single point with band energies (6 atoms, 64 k-points, bands at 11 k-points): 90 s on 4 vCPUs (Intel Xeon).", "Together these used 24 vCPU-minutes."]}}